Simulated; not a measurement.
{"formula": "Gd2H4Te", "space_group": "R-3m", "property": "band gap", "method": {"name": "HSE06, without phonons or spin–orbit coupling, but for the values that name the coupling", "program": "dft", "known_error": "In our tests on 150 semiconductors to which it gave 1 to 4 eV, HSE06 missed the measured gap by 0.3 eV on average, and was up to about 1 eV too narrow in ionic ones."}, "notes": ["Whether the gap is direct is judged in the zone of the magnetic cell, which is twice as large as the crystal's primitive cell and folds its bands.", "That is with the moments along c, and is only an estimate, since a magnet's band edges may be other states in the two methods.", "The remaining notes are on the crystal's structure and ground state.", "r²SCAN can choose the wrong magnetic order, or give one to a crystal that really has none."], "structure": {"cell": {"a": 3.891, "c": 22.883}, "sites": [["Gd", "6c", 0, 0, 0.2369], ["H", "6c", 0, 0, 0.1379], ["H", "6c", 0, 0, 0.4358], ["Te", "3a", 0, 0, 0]], "relaxed_in": "r²SCAN", "starting_structure": "a guess, made by putting other elements into a structure that a learned potential had relaxed, and scaling its cell"}, "values": {"band_gap_eV": 1.96, "gap_type": "indirect", "least_direct_gap_eV": 2.3, "band_gap_with_spin_orbit_eV": 1.88}, "ground_state": {"method": "r²SCAN", "program": "dft", "energy_above_hull_meV_per_atom": 15, "band_gap_eV": 1.57, "band_gap_with_spin_orbit_eV": 1.49, "magnetic_order": "antiferromagnetic"}, "notes_on_the_results": {"notes": ["The gap with spin–orbit coupling is HSE06's, less the 0.08 eV that the coupling takes from the gap in r²SCAN on this structure."]}, "run_times": {"this_property": ["HSE06 single point with band energies (14 atoms, 36 k-points, bands at 7 k-points, spin-polarised): 49 s on 16 vCPUs (Intel Xeon).", "PBEsol+U single point (14 atoms, 15 k-points, spin-polarised): 9 s on 4 vCPUs (Intel Xeon).", "HSE06 single point (14 atoms, 36 k-points, spin-polarised): 31 s on 16 vCPUs (Intel Xeon).", "Together these used 22 vCPU-minutes."]}}